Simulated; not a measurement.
{"material": "Fd-3m ZnAl₂O₄(100) on P4₂/nmc HfO₂(001)", "family": "junctions of semiconductors and insulators", "design": {"substrate": "HfO2 P4_2/nmc", "film": "ZnAl2O4", "fit": 1}, "method": "One abrupt interface between two stoichiometric slabs in vacuum, at 0 K, with the film strained to the substrate. Indices are on the axes of each space group's standard setting. Each crystal was relaxed beforehand in r²SCAN+rVV10 in VASP. The learned potential PET-MAD ranked its faces and endings, and with D3 chose the arrangement, and but for magnetic metals and some other magnets set the film's thinning and inner displacements and each slab's far face, which DFT holds as they are. r²SCAN+rVV10 in our DFT code (PAW, 480 eV, dipole correction) relaxed up to 6 Å on each side of the interface, and the same atoms of each slab alone, for up to three pairs of endings. The values are those of the pair with the highest work of separation less the cost of its two cuts, which is the potential's less what the bare slabs gain in DFT. A further search with PET-MAD and D3 then tried ZnAl₂O₄(100) ending in a chessboard of its tetrahedral cations, which needs a doubled cell. Its best pair of endings was relaxed in the same way, with its next if that was within 0.5 J/m², unless the potential put them over 1.5 J/m² behind the first search's best. They're ranked against single points of the first search's leading pair on that build, whose relaxed bare substrate they use where they share it. In that ranking the cuts' costs are from the bare slabs' DFT energies, with the potential's allowance for one face of a slab having relaxed more than the other. Any lead of under 0.4 J/m² then counts as a tie. Band edges are those of the unstrained bulk crystals in HSE06, plus any spin–orbit shift, lined up by the atoms' potentials in each slab's middle, and followed to the interface along any field there. The spin–orbit shifts of HfO₂ and ZnAl₂O₄ are from r²SCAN in VASP.", "check_against_measurements": {"summary": "The valence offsets were compared with published measurements on 103 pairs, whatever face was measured, and the conduction offsets on 40, many of them derived from measured gaps. They were 0.91 and 0.93 eV off (root mean square). Half of the valence offsets were within 0.38 eV, but 19 missed by over 1 eV, and the worst by 3.9 eV. Sorted afterwards, those with a face that is said to be made neutral by a partly filled plane, or with a warning of a field, did no better than predicting no change, and those with a gap of over 6 eV were about 1.2 eV off. The work and the dipole are unchecked. About a fifth of the library was added after this comparison: most of its magnets, ordered alloys and semimetals, every crystal of over 24 atoms, and those with Pr, Nd or a noble gas.", "properties": {"valence offset": {"bar": "missed, with a mean error in a change of 0.92 eV, against a bar of 0.35 and 1.76 for predicting no change", "least_change_taken_as_resolved": "0.95 eV"}, "conduction offset": {"bar": "missed, with a mean error in a change of 0.70 eV, against a bar of 0.35 and 1.42 for predicting no change", "least_change_taken_as_resolved": "0.95 eV"}}}, "known_limit": "Our DFT code often warns that a k-mesh, which is shifted off Γ, lacks the crystal's symmetry. For 107 bulk crystals with that warning, the HSE06 gaps were within 0.1 eV of VASP's. Its effect on the slabs is untested.", "warnings": ["Nothing tests how far the two crystals would react in time, or whether this interface could be grown. Other faces, endings or oxygen contents can give very different values."], "caution": "Some of these results are doubtful; see the notes after them.", "substrate": {"formula": "HfO2", "space_group": "P4_2/nmc", "lattice_lengths_A": [3.564, 3.564, 5.152], "face": "(001)", "cells_in_the_ending": 1, "outer_planes_before_relaxing": "O, Hf at 1.0 Å, O at 2.1 Å, O at 2.6 Å", "on_the_relaxed_bare_face": "each element's outermost atom lies at a depth of 0.0 Å for O and 0.9 Å for Hf", "hse06_gap_eV": 6.3, "r2scan_rvv10_gap_without_spin_orbit_coupling_eV": 5.16, "spin_orbit_coupling_included": true, "bare_ionisation_energy_eV": 9.08, "bare_electron_affinity_eV": 2.78}, "film": {"formula": "ZnAl2O4", "space_group": "Fd-3m", "lattice_lengths_A": [8.061, 8.061, 8.061], "face": "(100)", "cells_in_the_ending": 1, "outer_planes_before_relaxing": "AlO₂, Zn at 1.1 Å, Al₂O₄ at 2.1 Å (the cut goes through a plane of Al₂O₄, and leaves it partly filled, with AlO₂)", "on_the_relaxed_bare_face": "each element's outermost atom lies at a depth of 0.0 Å for O, 0.6 Å for Al and 0.6 Å for Zn", "note": "The lattice lengths are the unstrained crystal's, and the bare levels the strained film's.", "hse06_gap_eV": 6.04, "r2scan_rvv10_gap_without_spin_orbit_coupling_eV": 4.76, "spin_orbit_coupling_included": true, "bare_ionisation_energy_eV": null, "bare_electron_affinity_eV": null}, "fit": "2 cells of ZnAl₂O₄(100) on 5 of HfO₂(001), with [010] along [120], in 63.5 Å² and 231 atoms; the film is strained by −1.1% and −1.1% in the plane and +1.3% along its normal", "values": {"valence_offset_eV": -0.2, "conduction_offset_eV": -0.46, "work_of_separation_J_per_m2": null, "shortest_distance_across_A": 1.82, "interface_dipole_eV": null, "alignment": "staggered (type II), with the lower conduction edge in ZnAl₂O₄ and the higher valence edge in HfO₂"}, "standard_errors": {"work_of_separation_J_per_m2": null, "valence_offset_eV": 0.74, "conduction_offset_eV": 0.74, "interface_dipole_eV": null, "shortest_distance_across_A": 0.04}, "definitions": {"valence_offset_eV": "The film's valence edge less the substrate's.", "conduction_offset_eV": "The film's conduction edge less the substrate's.", "work_of_separation_J_per_m2": "The energy to part the interface into two relaxed slabs, with the film still strained.", "shortest_distance_across_A": "The shortest distance between an atom of the substrate and one of the film.", "interface_dipole_eV": "How far joining raises the film's levels against the substrate's, from where a common vacuum level puts them.", "standard_errors": "Rough allowances for tied endings, a field in a slab, charge in r²SCAN's bands or a semimetal's gap on the k-mesh. They aren't statistical, and leave out the method's own error."}, "search": ["HfO₂ ends, before relaxing and in one cell of its face, in O, Hf at 1.0 Å, O at 2.1 Å, O at 2.6 Å", "ZnAl₂O₄ ends, before relaxing and in one cell of its face, in AlO₂, Zn at 1.1 Å, Al₂O₄ at 2.1 Å (the cut goes through a plane of Al₂O₄, and leaves it partly filled, with AlO₂)"], "other_endings": null, "bonding": "shortest distance across 1.82 Å (Al–O, the film's atom first); contacts within 1.17 times their covalent radii and 0.7 Å of both atoms' shortest: Al–O 6.3 per nm² at 1.82–1.96 Å, Zn–O 3.1 per nm² at 2.01–2.07 Å, O–Hf 11.0 per nm² at 2.14–2.35 Å", "structure": {"cell_A": [[3.564, 7.128, 0.0], [-7.128, 3.564, 0.0], [0.0, 0.0, 50.4]], "symbols": "O Hf O O Hf O O Hf O O Hf O O Hf O O Hf O O Hf O O Hf O O Hf O O Hf O O Hf O O Hf O O Hf O O Hf O O Hf O O Hf O O Hf O O Hf O O Hf O O Hf O O Hf O O Hf O O Hf O O Hf O O Hf O O Hf O O Hf O O Hf O O Hf O O Hf O O Hf O O Hf O O Hf O O Hf O O Hf O O Al O Zn O O Al Al O O Zn O O Al Al O O Zn O O Al Al O O Zn O O Al Al O O Zn O O Al Al O O Zn O O Al Al O O Zn O O Al Al O O Zn O O Al Al O O Zn O Al O O Al O Zn O O Al Al O O Zn O O Al Al O O Zn O O Al Al O O Zn O O Al Al O O Zn O O Al Al O O Zn O O Al Al O O Zn O O Al Al O O Zn O O Al Al O O Zn O Al O", "substrate_atoms": 105, "positions_from_the_learned_potential_A": [[-1.81, 3.57, 6.74], [-1.8, 5.35, 7.68], [-3.59, 5.36, 8.61], [-1.8, 3.57, 9.35], [-3.59, 3.56, 10.32], [-3.57, 5.35, 11.32], [-1.78, 3.56, 11.92], [-1.78, 5.35, 12.93], [-3.56, 5.35, 13.97], [-1.78, 3.56, 14.47], [-3.56, 3.56, 15.5], [-3.56, 5.35, 16.54], [-1.78, 3.56, 17.04], [-1.78, 5.35, 18.08], [-3.57, 5.36, 19.11], [-1.8, 3.55, 19.64], [-3.62, 3.49, 20.64], [-3.59, 5.26, 21.71], [-1.8, 3.48, 22.18], [-1.87, 5.24, 23.19], [-3.59, 5.47, 24.33], [-1.81, 7.14, 6.74], [-1.8, 8.92, 7.68], [-3.59, 8.92, 8.61], [-1.8, 7.14, 9.35], [-3.59, 7.13, 10.32], [-3.57, 8.91, 11.32], [-1.78, 7.13, 11.92], [-1.78, 8.91, 12.93], [-3.56, 8.91, 13.97], [-1.78, 7.13, 14.47], [-3.56, 7.13, 15.5], [-3.56, 8.91, 16.54], [-1.78, 7.13, 17.04], [-1.78, 8.91, 18.08], [-3.56, 8.84, 19.09], [-1.77, 7.08, 19.67], [-3.54, 7.11, 20.7], [-3.71, 8.95, 21.61], [-1.96, 7.08, 22.36], [-1.71, 8.88, 23.33], [-3.6, 8.7, 24.19], [-5.37, 3.57, 6.74], [-5.37, 5.35, 7.68], [-0.02, 1.79, 8.61], [-5.37, 3.57, 9.35], [3.54, 7.13, 10.32], [-0.0, 1.78, 11.32], [-5.34, 3.56, 11.92], [-5.35, 5.35, 12.93], [0.0, 1.78, 13.97], [-5.35, 3.56, 14.47], [0.0, 0.0, 15.5], [0.0, 1.78, 16.54], [-5.35, 3.56, 17.04], [-5.35, 5.35, 18.08], [-0.01, 1.79, 19.17], [-5.37, 3.56, 19.59], [-0.01, 0.07, 20.68], [0.08, 1.84, 21.84], [-5.46, 3.55, 22.19], [-5.28, 5.28, 23.25], [0.39, 2.21, 24.67], [1.76, 3.57, 6.74], [1.76, 5.35, 7.68], [-0.02, 5.36, 8.61], [1.76, 3.57, 9.35], [-0.02, 3.56, 10.32], [-0.0, 5.35, 11.32], [-5.34, 7.13, 11.92], [1.78, 5.35, 12.93], [-0.0, 5.35, 13.97], [1.78, 3.56, 14.47], [0.0, 3.56, 15.5], [-0.0, 5.35, 16.54], [1.78, 3.56, 17.04], [1.78, 5.35, 18.08], [0.01, 5.29, 19.12], [-5.36, 7.09, 19.72], [-0.03, 3.6, 20.68], [-0.03, 5.37, 21.73], [-5.31, 7.15, 22.42], [1.92, 5.49, 23.13], [0.02, 5.51, 24.35], [1.76, 7.14, 6.74], [-1.8, 1.79, 7.68], [-0.02, 8.92, 8.61], [1.76, 7.14, 9.35], [-0.02, 7.13, 10.32], [-0.0, 8.91, 11.32], [1.78, 7.13, 11.92], [-1.78, 1.78, 12.93], [-3.56, 1.78, 13.97], [1.78, 7.13, 14.47], [0.0, 7.13, 15.5], [-3.56, 1.78, 16.54], [1.78, 7.13, 17.04], [-1.78, 1.78, 18.08], [0.01, 8.9, 19.08], [1.79, 7.1, 19.58], [0.05, 7.14, 20.66], [-0.36, 8.87, 21.55], [1.78, 7.31, 22.12], [-1.36, 1.9, 23.5], [0.28, 8.74, 23.95], [-1.77, 6.23, 43.66], [-1.52, 7.71, 42.99], [0.5, 4.05, 43.12], [-1.35, 4.89, 42.45], [-3.99, 6.89, 41.46], [-0.91, 7.73, 41.3], [-3.83, 2.49, 41.42], [-4.57, 5.21, 41.06], [-0.03, 5.29, 41.02], [-2.97, 4.23, 41.3], [-2.53, 7.28, 40.23], [-4.48, 5.02, 39.25], [-3.74, 2.61, 39.37], [-2.78, 4.21, 39.21], [-0.12, 5.13, 39.19], [-1.06, 3.47, 39.08], [-1.87, 5.87, 39.07], [-5.05, 6.52, 38.17], [-0.26, 5.06, 37.29], [-2.67, 4.28, 37.29], [-1.91, 6.01, 37.16], [-1.02, 3.34, 37.16], [-3.56, 6.96, 37.03], [-1.15, 7.73, 37.03], [-4.14, 3.78, 36.14], [-0.96, 3.2, 35.25], [-1.96, 6.14, 35.25], [-1.02, 7.79, 35.12], [-3.69, 6.9, 35.12], [-4.64, 5.25, 34.99], [-3.63, 2.31, 34.98], [-1.46, 4.67, 34.1], [-3.82, 6.84, 33.21], [-0.88, 7.85, 33.21], [-3.69, 2.44, 33.08], [-4.58, 5.12, 33.08], [0.01, 5.18, 32.94], [-2.93, 4.17, 32.94], [-2.35, 7.35, 32.06], [-4.52, 4.99, 31.17], [-3.75, 2.58, 31.17], [-2.8, 4.23, 31.03], [-0.13, 5.12, 31.03], [-1.07, 3.47, 30.9], [-1.85, 5.88, 30.9], [-5.07, 6.44, 30.03], [-0.22, 5.09, 29.09], [-2.62, 4.26, 29.14], [-1.89, 6.01, 28.99], [-0.93, 3.34, 29.0], [-3.57, 6.91, 28.9], [-1.19, 7.79, 28.82], [-4.15, 3.82, 28.13], [-0.91, 3.17, 27.09], [-2.0, 6.08, 27.1], [-1.21, 7.89, 26.9], [-3.77, 6.84, 27.04], [-4.55, 5.15, 26.72], [-3.6, 2.49, 26.75], [-0.97, 4.78, 26.0], [-1.41, 7.6, 25.13], [0.32, 7.21, 24.93], [-2.03, 3.68, 24.75], [0.01, 0.88, 43.66], [0.26, 2.37, 42.99], [-1.29, 9.39, 43.12], [-3.13, 10.23, 42.45], [-2.21, 1.55, 41.46], [0.87, 2.39, 41.3], [1.52, 4.28, 41.42], [0.78, 7.0, 41.06], [-5.37, 3.5, 41.02], [2.38, 6.01, 41.3], [-0.75, 1.94, 40.23], [0.87, 6.8, 39.25], [1.61, 4.39, 39.37], [2.57, 5.99, 39.21], [-5.47, 3.35, 39.19], [-2.85, 8.81, 39.08], [-0.09, 0.53, 39.07], [0.3, 8.3, 38.17], [-5.61, 3.28, 37.29], [2.68, 6.07, 37.29], [-0.12, 0.66, 37.16], [-2.8, 8.68, 37.16], [-1.77, 1.61, 37.03], [0.63, 2.39, 37.03], [1.21, 5.56, 36.14], [-2.74, 8.55, 35.25], [-0.18, 0.8, 35.25], [0.77, 2.45, 35.12], [-1.91, 1.55, 35.12], [0.71, 7.03, 34.99], [1.71, 4.09, 34.98], [-3.25, 10.02, 34.1], [-2.04, 1.5, 33.21], [0.9, 2.5, 33.21], [1.66, 4.23, 33.08], [0.77, 6.9, 33.08], [-5.34, 3.39, 32.94], [2.41, 5.95, 32.94], [-0.57, 2.0, 32.06], [0.82, 6.77, 31.17], [1.6, 4.36, 31.17], [2.55, 6.01, 31.03], [-5.47, 3.34, 31.03], [-2.85, 8.82, 30.9], [-0.07, 0.53, 30.9], [0.27, 8.21, 30.02], [-5.64, 3.27, 29.13], [2.64, 6.06, 29.1], [-0.12, 0.67, 28.97], [-2.86, 8.68, 28.99], [-1.79, 1.62, 28.92], [0.64, 2.34, 28.89], [1.25, 5.5, 27.83], [-2.91, 8.56, 27.1], [-0.24, 0.78, 27.04], [0.75, 2.34, 26.6], [-1.97, 1.61, 27.12], [0.6, 7.19, 26.78], [1.69, 3.93, 26.73], [-3.4, 10.01, 25.7], [-5.26, 3.44, 24.7], [-3.74, 3.92, 25.44], [2.1, 7.2, 24.63]], "relaxed_positions_A": [[-1.81, 3.57, 6.74], [-1.8, 5.35, 7.68], [-3.59, 5.36, 8.61], [-1.8, 3.57, 9.35], [-3.59, 3.56, 10.32], [-3.57, 5.35, 11.32], [-1.78, 3.56, 11.92], [-1.78, 5.35, 12.93], [-3.56, 5.35, 13.97], [-1.78, 3.56, 14.47], [-3.56, 3.56, 15.5], [-3.56, 5.35, 16.54], [-1.78, 3.56, 17.04], [-1.78, 5.35, 18.08], [-3.57, 5.35, 19.11], [-1.8, 3.55, 19.63], [-3.62, 3.49, 20.63], [-3.6, 5.27, 21.72], [-1.8, 3.48, 22.18], [-1.88, 5.25, 23.17], [-3.6, 5.48, 24.33], [-1.81, 7.14, 6.74], [-1.8, 8.92, 7.68], [-3.59, 8.92, 8.61], [-1.8, 7.14, 9.35], [-3.59, 7.13, 10.32], [-3.57, 8.91, 11.32], [-1.78, 7.13, 11.92], [-1.78, 8.91, 12.93], [-3.56, 8.91, 13.97], [-1.78, 7.13, 14.47], [-3.56, 7.13, 15.5], [-3.56, 8.91, 16.54], [-1.78, 7.13, 17.04], [-1.78, 8.91, 18.08], [-3.56, 8.83, 19.09], [-1.77, 7.07, 19.67], [-3.54, 7.12, 20.7], [-3.71, 8.95, 21.61], [-1.98, 7.08, 22.35], [-1.72, 8.88, 23.33], [-3.61, 8.7, 24.19], [-5.37, 3.57, 6.74], [-5.37, 5.35, 7.68], [-0.02, 1.79, 8.61], [-5.37, 3.57, 9.35], [3.54, 7.13, 10.32], [-0.0, 1.78, 11.32], [-5.34, 3.56, 11.92], [-5.35, 5.35, 12.93], [0.0, 1.78, 13.97], [-5.35, 3.56, 14.47], [0.0, 0.0, 15.5], [0.0, 1.78, 16.54], [-5.35, 3.56, 17.04], [-5.35, 5.35, 18.08], [-0.01, 1.79, 19.17], [-5.38, 3.56, 19.59], [-0.0, 0.07, 20.68], [0.07, 1.84, 21.85], [-5.46, 3.55, 22.19], [-5.29, 5.28, 23.23], [0.39, 2.22, 24.67], [1.76, 3.57, 6.74], [1.76, 5.35, 7.68], [-0.02, 5.36, 8.61], [1.76, 3.57, 9.35], [-0.02, 3.56, 10.32], [-0.0, 5.35, 11.32], [-5.34, 7.13, 11.92], [1.78, 5.35, 12.93], [0.0, 5.35, 13.97], [1.78, 3.56, 14.47], [0.0, 3.56, 15.5], [0.0, 5.35, 16.54], [1.78, 3.56, 17.04], [1.78, 5.35, 18.08], [0.01, 5.28, 19.12], [-5.36, 7.09, 19.72], [-0.03, 3.6, 20.67], [-0.04, 5.37, 21.73], [-5.32, 7.15, 22.41], [1.92, 5.49, 23.12], [0.02, 5.52, 24.34], [1.76, 7.14, 6.74], [-1.8, 1.79, 7.68], [-0.02, 8.92, 8.61], [1.76, 7.14, 9.35], [-0.02, 7.13, 10.32], [-0.0, 8.91, 11.32], [1.78, 7.13, 11.92], [-1.78, 1.78, 12.93], [-3.56, 1.78, 13.97], [1.78, 7.13, 14.47], [0.0, 7.13, 15.5], [-3.56, 1.78, 16.54], [1.78, 7.13, 17.04], [-1.78, 1.78, 18.08], [0.01, 8.89, 19.09], [1.79, 7.09, 19.58], [0.05, 7.14, 20.65], [-0.37, 8.88, 21.54], [1.77, 7.31, 22.12], [-1.37, 1.9, 23.49], [0.27, 8.74, 23.94], [-1.77, 6.23, 43.67], [-1.52, 7.72, 42.99], [0.5, 4.05, 43.13], [-1.35, 4.89, 42.45], [-3.99, 6.9, 41.47], [-0.91, 7.74, 41.31], [-3.82, 2.5, 41.43], [-4.56, 5.22, 41.07], [-0.03, 5.29, 41.03], [-2.97, 4.23, 41.3], [-2.53, 7.29, 40.23], [-4.48, 5.02, 39.26], [-3.73, 2.61, 39.37], [-2.78, 4.21, 39.22], [-0.12, 5.13, 39.19], [-1.06, 3.47, 39.09], [-1.87, 5.88, 39.08], [-5.05, 6.52, 38.18], [-0.26, 5.06, 37.3], [-2.66, 4.29, 37.3], [-1.91, 6.01, 37.17], [-1.02, 3.34, 37.17], [-3.55, 6.96, 37.03], [-1.15, 7.74, 37.03], [-4.13, 3.78, 36.15], [-0.96, 3.2, 35.26], [-1.96, 6.15, 35.26], [-1.01, 7.79, 35.12], [-3.69, 6.9, 35.12], [-4.64, 5.25, 34.99], [-3.63, 2.31, 34.99], [-1.46, 4.67, 34.1], [-3.82, 6.84, 33.22], [-0.88, 7.85, 33.22], [-3.69, 2.45, 33.08], [-4.58, 5.12, 33.08], [0.01, 5.18, 32.95], [-2.93, 4.17, 32.95], [-2.35, 7.35, 32.06], [-4.52, 4.99, 31.17], [-3.74, 2.58, 31.17], [-2.8, 4.23, 31.04], [-0.12, 5.12, 31.04], [-1.07, 3.47, 30.91], [-1.85, 5.88, 30.91], [-5.07, 6.44, 30.03], [-0.22, 5.09, 29.1], [-2.62, 4.27, 29.15], [-1.89, 6.01, 28.99], [-0.93, 3.34, 29.0], [-3.57, 6.91, 28.9], [-1.2, 7.79, 28.82], [-4.15, 3.82, 28.13], [-0.91, 3.18, 27.09], [-2.0, 6.09, 27.1], [-1.2, 7.89, 26.89], [-3.77, 6.84, 27.03], [-4.55, 5.15, 26.72], [-3.6, 2.48, 26.75], [-0.98, 4.78, 26.0], [-1.41, 7.6, 25.13], [0.32, 7.22, 24.92], [-2.04, 3.68, 24.75], [0.01, 0.88, 43.67], [0.26, 2.37, 42.99], [-1.29, 9.4, 43.13], [-3.13, 10.24, 42.45], [-2.21, 1.55, 41.47], [0.88, 2.39, 41.31], [1.52, 4.28, 41.43], [0.78, 7.0, 41.07], [-5.37, 3.51, 41.03], [2.38, 6.01, 41.3], [-0.75, 1.94, 40.23], [0.87, 6.8, 39.26], [1.61, 4.39, 39.37], [2.57, 5.99, 39.22], [-5.47, 3.35, 39.19], [-2.85, 8.82, 39.09], [-0.09, 0.53, 39.08], [0.3, 8.3, 38.18], [-5.6, 3.28, 37.3], [2.68, 6.07, 37.3], [-0.12, 0.66, 37.17], [-2.8, 8.68, 37.17], [-1.77, 1.61, 37.03], [0.63, 2.39, 37.03], [1.21, 5.57, 36.15], [-2.74, 8.55, 35.26], [-0.18, 0.8, 35.26], [0.77, 2.45, 35.12], [-1.91, 1.56, 35.12], [0.71, 7.04, 34.99], [1.72, 4.1, 34.99], [-3.24, 10.02, 34.1], [-2.04, 1.5, 33.22], [0.9, 2.5, 33.22], [1.66, 4.23, 33.08], [0.77, 6.9, 33.08], [-5.34, 3.39, 32.95], [2.41, 5.95, 32.95], [-0.57, 2.0, 32.06], [0.82, 6.77, 31.17], [1.6, 4.36, 31.17], [2.55, 6.01, 31.04], [-5.47, 3.34, 31.04], [-2.85, 8.82, 30.91], [-0.07, 0.53, 30.91], [0.27, 8.22, 30.02], [-5.64, 3.27, 29.14], [2.64, 6.06, 29.11], [-0.12, 0.67, 28.98], [-2.86, 8.68, 29.0], [-1.79, 1.62, 28.91], [0.63, 2.35, 28.9], [1.26, 5.5, 27.84], [-2.91, 8.56, 27.1], [-0.23, 0.78, 27.04], [0.75, 2.35, 26.59], [-1.97, 1.61, 27.12], [0.6, 7.19, 26.78], [1.69, 3.93, 26.74], [-3.41, 10.01, 25.71], [-5.27, 3.45, 24.7], [-3.75, 3.92, 25.44], [2.1, 7.22, 24.63]], "largest_force_eV_per_A": 0.062}, "notes_on_the_results": {"warnings": ["ZnAl₂O₄'s bare levels, and so the dipole, are those of its partly filled plane, and may be far from a real surface's. So may the line-up, where the crystals hardly bond.", "The joined cell has rearranged, moving an atom of O in ZnAl₂O₄ by 2.8 Å, and another search could end elsewhere.", "Alone, the slab of ZnAl₂O₄ has rearranged, moving an atom of O by 2.9 Å, much as in the joined cell. Its bare levels are that slab's, and the work is measured against it.", "Another arrangement ties with the reported one, so its values could have come first."], "why_null": "Values of work_of_separation_J_per_m2, other_endings, bare_ionisation_energy_eV, bare_electron_affinity_eV and interface_dipole_eV that aren't known to be sound are left out."}, "run_times": ["structure search with the learned potential PET-MAD and D3 (231 atoms): 1,287 s on 16 vCPUs (AMD EPYC).", "r²SCAN+rVV10 potentials and edges of a bulk crystal in our DFT code, 2 runs (6 to 14 atoms): 4 to 7 s each on 16 vCPUs (AMD EPYC).", "HSE06 band edges of a bulk crystal in our DFT code, 2 runs (6 to 14 atoms): 7 to 9 s each on 16 vCPUs (AMD EPYC).", "r²SCAN+rVV10 relaxation of a slab in our DFT code, 5 runs (105 to 231 atoms): 54 to 337 s each on 16 vCPUs (AMD EPYC, Intel Xeon).", "r²SCAN+rVV10 single point of a slab in our DFT code, 5 runs (105 to 231 atoms): 66 to 468 s each on 16 vCPUs (AMD EPYC).", "structure search with the learned potential PET-MAD and D3 (231 atoms): 863 s on 16 vCPUs (AMD EPYC).", "r²SCAN+rVV10 single point of a slab in our DFT code, 2 runs (231 atoms): 202 to 296 s each on 32 vCPUs (AMD EPYC, Intel Xeon).", "r²SCAN+rVV10 single point of a slab in our DFT code, 3 runs (105 to 126 atoms): 96 to 144 s each on 16 vCPUs (AMD EPYC, Intel Xeon).", "potentials and band edges of a bulk crystal in our DFT code, in r²SCAN+rVV10, 2 runs (6 to 14 atoms): 6 to 7 s each on 16 vCPUs (AMD EPYC, Intel Xeon).", "r²SCAN+rVV10 relaxation of a slab in our DFT code (231 atoms): 413 s on 16 vCPUs (Intel Xeon).", "r²SCAN+rVV10 relaxation of a slab in our DFT code (126 atoms): 74 s on 8 vCPUs (AMD EPYC).", "energies of bare slabs, with their faces cut and relaxed, in the learned potential PET-MAD with D3 (126 atoms): 114 s on 4 vCPUs (AMD EPYC).", "HSE06 band edges of HfO₂, at listed points and over the zone, in our DFT code (6 atoms): 7 s on 16 vCPUs (AMD EPYC).", "HSE06 band edges of ZnAl₂O₄, at listed points and over the zone, in our DFT code (14 atoms): 14 s on 16 vCPUs (Intel Xeon)."]}